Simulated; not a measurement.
{"formula": "Al2AsS4", "space_group": "P4/nnc", "property": "band gap", "method": {"name": "HSE06, without phonons or spin–orbit coupling, but for the values that name the coupling", "program": "dft", "known_error": "In our tests on 150 semiconductors to which it gave 1 to 4 eV, HSE06 missed the measured gap by 0.3 eV on average, and was up to about 1 eV too narrow in ionic ones."}, "notes": ["HSE06's band edges were sought on its k-mesh, at points where the ground state's bands lie at or near their edges, and where its own levels pointed to a narrower gap. So a place that symmetry doesn't fix is usually taken from those bands, and is only rough.", "In our tests on 16 gaps under 4 eV, HSE06 with the coupling was 0.2 eV narrower than measured on average, and it can be 1 eV narrower in an ionic crystal.", "Coordinates of k are in the reciprocal axes of the conventional cell."], "values": {"band_gap_eV": 3.0, "gap_type": "indirect, but nearly direct", "valence_top_at": "near k = (0.17, 0, 0)", "conduction_bottom_at": "near k = (0.16, 0.16, 0.05)", "least_direct_gap_eV": 3.02, "least_direct_gap_at": "near k = (0.12, 0.12, 0.03)", "band_gap_with_spin_orbit_eV": 2.94}, "structure": {"origin_choice": 2, "cell": {"a": 7.236, "c": 11.973}, "sites": [["Al", "4c", 0.25, 0.75, 0.75], ["Al", "4d", 0.25, 0.75, 0], ["As", "4e", 0.25, 0.25, 0.1377], ["S", "16k", 0.0756, 0.5923, 0.6261]], "relaxed_in": "r²SCAN", "starting_structure": "a guess, made by putting other elements into another crystal's structure, and relaxing or resizing it with learned potentials"}, "ground_state": {"method": "r²SCAN", "program": "dft", "energy_above_hull_meV_per_atom": 61, "band_gap_eV": 2.53, "magnetic_order": "none"}, "notes_on_the_results": {"notes": ["At their nearest, the two edges' k-points lie 0.14 Å⁻¹ apart.", "The gap with spin–orbit coupling is HSE06's, less the 0.06 eV that the coupling takes from the gap in r²SCAN on this structure."]}, "run_times": {"this_property": ["HSE06 single point with band energies (28 atoms, 18 k-points, bands at 9 k-points): 55 s on 16 vCPUs (AMD EPYC).", "r²SCAN+SOC single point with band energies (28 atoms, 16 k-points, with a search for the band edges over many further k-points): 25 s on 16 vCPUs (AMD EPYC).", "Together these used 21 vCPU-minutes.", "Of these, the runs added for a study of the band edges with spin–orbit coupling (methods run: r²SCAN+SOC) used 6.7 vCPU-minutes.", "A calculation may also rest on runs that weren't added for it."]}}